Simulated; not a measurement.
{"material": "Cmcm ZrSi₂(021) on F-43m GaP(110)", "family": "metals on semiconductors and insulators", "design": {"substrate": "GaP", "film": "ZrSi2", "fit": 1}, "method": "One abrupt interface between two stoichiometric slabs in vacuum, at 0 K, with the film strained to the substrate. Indices are on the axes of each space group's standard setting. Each crystal was relaxed beforehand in r²SCAN+rVV10 in VASP. The learned potential PET-MAD ranked its faces and endings, and with D3 chose the arrangement, and but for magnetic metals and some other magnets set the film's thinning and inner displacements and each slab's far face, which DFT holds as they are. r²SCAN+rVV10 in our DFT code (PAW, 480 eV, dipole correction) relaxed up to 6 Å on each side of the interface, and the same atoms of each slab alone, for up to three pairs of endings. The values are those of the pair with the highest work of separation less the cost of its two cuts, which is the potential's less what the bare slabs gain in DFT. Band edges are those of the unstrained bulk crystals in HSE06, plus any spin–orbit shift from r²SCAN in VASP, lined up by the atoms' potentials in each slab's middle, and followed to the interface along any field there.", "check_against_measurements": {"summary": "The barriers were compared with published measurements on 249 pairs, whatever face was measured and with a pair's two barriers related by its measured gap, and were 0.45 eV off for electrons and 0.53 for holes (root mean square), with the largest misses on wide gaps. Their differences between two substrates under one metal beat predicting none, though for electrons only narrowly without the gaps of over 5 eV, but those between two metals on one substrate didn't: they were 0.44 eV off against 0.38, though 70% of those measured at 0.2 eV or more had the right sign. The works were compared with those of 62 pairs, mostly from liquid drops on ceramics or glass and then raised by 28% (the median by which the solid metals' calculated surface energies exceed their liquids' measured surface tensions), and were 0.76 J/m² too high on average, most of all on nitrides, SiC and diamond, and their differences were worse than predicting none (1.04 against 0.54 J/m²). The dipole is unchecked. Where two metals' barriers were calculated to differ by 0.65 eV or more, the measured difference was typically a third of that, so a ranking of metals is the calculation's, and may not hold in real contacts. The 25 electron barriers that were calculated at 0.6 eV or less, with 1.5 eV or more for holes, were 0.5 eV too low on average. About a fifth of the library was added after this comparison: most of its magnets, ordered alloys and semimetals, every crystal of over 24 atoms, and those with Pr, Nd or a noble gas. Eleven electron barriers with those metals, seven of them Cr's, were then 0.77 eV off, or 0.43 without Cr on BN, which was 2.2 eV too low. Three more were stopped unfinished.", "properties": {"electron barrier": {"bar": "missed, with an error in a change of substrate of 0.63 eV, against a bar of 0.40 and 1.31 for predicting no change", "least_change_taken_as_resolved": "0.65 eV"}, "hole barrier": {"bar": "missed, with an error in a change of substrate of 0.80 eV, against a bar of 0.40 and 1.71 for predicting no change", "least_change_taken_as_resolved": "0.8 eV"}}, "failed": {"a barrier's change between two metals on one substrate": "an error of 0.44 eV, against a bar of 0.40 and 0.38 for predicting no change", "work of separation": "an error in a change of 1.04 J/m², against a bar of 0.45 and 0.54 for predicting no change"}}, "known_limit": "Against measurements of liquid metals on crystals with a gap, this method's works of separation did worse than predicting no change. They are those of ideal, clean faces, and can be many times the measured ones, above all on diamond, SiC and nitrides. Our DFT code often warns that a k-mesh, which is shifted off Γ, lacks the crystal's symmetry. For 107 bulk crystals with that warning, the HSE06 gaps were within 0.1 eV of VASP's. Its effect on the slabs is untested.", "warnings": ["Nothing tests how far the two crystals would react in time, or whether this interface could be grown. Other faces, endings or oxygen contents can give very different values."], "substrate": {"formula": "GaP", "space_group": "F-43m", "lattice_lengths_A": [5.434, 5.434, 5.434], "face": "(110)", "cells_in_the_ending": 1, "outer_planes_before_relaxing": "GaP, GaP at 1.9 Å", "on_the_relaxed_bare_face": "each element's outermost atom lies at a depth of 0.0 Å for P and 0.6 Å for Ga", "hse06_gap_eV": 2.21, "r2scan_rvv10_gap_without_spin_orbit_coupling_eV": 1.79, "spin_orbit_coupling_included": true, "bare_ionisation_energy_eV": 5.75, "bare_electron_affinity_eV": 3.53}, "film": {"formula": "ZrSi2", "space_group": "Cmcm", "lattice_lengths_A": [3.682, 14.811, 3.664], "face": "(021)", "cells_in_the_ending": 1, "outer_planes_before_relaxing": "Si, Si at 0.3 Å, Zr₂ at 1.2 Å, Si at 2.0 Å", "on_the_relaxed_bare_face": "each element's outermost atom lies at a depth of 0.0 Å for Si and 1.0 Å for Zr", "note": "The lattice lengths are the unstrained crystal's, and the bare levels the strained film's.", "bare_work_function_eV": 4.9}, "fit": "2 cells of ZrSi₂(021) on 3 of GaP(110), with [100] along [1-10], in 62.6 Å² and 108 atoms; the film is strained by +4.4% and −1.3% in the plane and −1.0% along its normal", "values": {"electron_barrier_eV": 0.99, "hole_barrier_eV": 1.22, "work_of_separation_J_per_m2": 1.55, "shortest_distance_across_A": 2.25, "interface_dipole_eV": 0.37}, "standard_errors": {}, "definitions": {"electron_barrier_eV": "The substrate's conduction edge less the Fermi level.", "hole_barrier_eV": "The Fermi level less the substrate's valence edge.", "work_of_separation_J_per_m2": "The energy to part the interface into two relaxed slabs, with the film still strained.", "shortest_distance_across_A": "The shortest distance between an atom of the substrate and one of the film.", "interface_dipole_eV": "How far joining raises the film's levels against the substrate's, from where a common vacuum level puts them."}, "search": ["the learned potential PET-MAD, with D3's dispersion, relaxed 32 placings, and has a work of separation of 1.69 J/m² for this one", "GaP ends, before relaxing and in one cell of its face, in GaP, GaP at 1.9 Å", "ZrSi₂ ends, before relaxing and in one cell of its face, in Si, Si at 0.3 Å, Zr₂ at 1.2 Å, Si at 2.0 Å"], "other_endings": [], "bonding": "shortest distance across 2.25 Å (Si–P, the film's atom first); contacts within 1.17 times their covalent radii and 0.7 Å of both atoms' shortest: Si–P 3.2 per nm² at 2.25–2.27 Å, Si–Ga 6.4 per nm² at 2.39–2.47 Å, Zr–P 4.8 per nm² at 2.70–2.94 Å, Zr–Ga 1.6 per nm² at 2.86 Å", "structure": {"cell_A": [[3.843, 0.0, 0.0], [0.0, 16.303, 0.0], [0.0, 0.0, 44.8]], "symbols": "Ga P Ga P Ga P Ga P Ga P Ga P Ga P Ga P Ga P Ga P Ga P Ga P Ga P Ga P Ga P Ga P Ga P Ga P Ga P Ga P Ga P Ga P Ga P Ga P Ga P Ga P Ga P Ga P Ga P Ga P Si Si Zr Zr Si Si Si Si Zr Zr Si Si Si Si Zr Zr Si Si Si Si Zr Zr Si Si Si Si Zr Zr Si Si Si Si Zr Zr Si Si Si Si Zr Zr Si Si Si Si Zr Zr Si Si", "substrate_atoms": 60, "positions_from_the_learned_potential_A": [[1.92, 2.34, 7.48], [3.84, 1.2, 6.88], [3.84, 0.0, 8.93], [1.92, 4.08, 9.02], [1.92, 2.7, 10.94], [3.84, 1.34, 10.91], [0.0, 0.0, 12.84], [1.92, 4.08, 12.84], [1.92, 2.72, 14.76], [0.0, 1.36, 14.76], [0.0, 0.0, 16.69], [1.92, 4.08, 16.69], [1.92, 2.72, 18.61], [0.0, 1.36, 18.61], [3.83, 0.01, 20.52], [1.91, 4.1, 20.52], [1.88, 2.77, 22.43], [3.8, 1.42, 22.43], [3.7, 0.32, 24.45], [1.86, 4.05, 24.47], [1.92, 7.77, 7.48], [3.84, 6.64, 6.88], [3.84, 5.44, 8.93], [1.92, 9.51, 9.02], [1.92, 8.14, 10.94], [3.84, 6.77, 10.91], [0.0, 5.43, 12.84], [1.92, 9.51, 12.84], [1.92, 8.15, 14.76], [0.0, 6.79, 14.76], [0.0, 5.43, 16.69], [1.92, 9.51, 16.69], [1.92, 8.15, 18.61], [0.0, 6.79, 18.61], [3.83, 5.45, 20.51], [1.95, 9.46, 20.54], [1.91, 8.11, 22.49], [3.82, 6.75, 22.45], [3.78, 5.5, 24.42], [1.92, 9.5, 24.38], [1.92, 13.21, 7.48], [3.84, 12.07, 6.88], [3.84, 10.87, 8.93], [1.92, 14.95, 9.02], [1.92, 13.57, 10.94], [3.84, 12.2, 10.91], [0.0, 10.87, 12.84], [1.92, 14.94, 12.84], [1.92, 13.59, 14.76], [0.0, 12.23, 14.76], [0.0, 10.87, 16.69], [1.92, 14.94, 16.69], [1.92, 13.59, 18.61], [0.0, 12.23, 18.61], [0.04, 10.81, 20.47], [1.92, 14.98, 20.56], [1.96, 13.54, 22.42], [0.05, 12.23, 22.31], [0.0, 10.84, 24.14], [2.75, 14.38, 24.47], [3.75, 12.27, 37.92], [3.75, 8.49, 37.41], [1.83, 13.98, 36.86], [1.83, 10.51, 36.68], [1.83, 7.77, 36.01], [3.75, 12.47, 35.6], [3.75, 10.25, 34.71], [1.83, 15.06, 34.28], [1.83, 12.36, 33.62], [1.83, 8.82, 33.35], [3.75, 14.25, 32.71], [3.75, 10.89, 32.35], [3.75, 8.68, 31.42], [1.83, 13.47, 31.07], [1.83, 10.75, 30.39], [3.75, 15.37, 30.12], [3.74, 12.67, 29.51], [3.76, 9.26, 29.08], [1.83, 15.19, 28.14], [1.84, 11.86, 27.81], [1.84, 9.05, 27.09], [3.76, 13.73, 26.89], [3.78, 11.08, 26.52], [3.76, 7.45, 25.91], [1.83, 4.12, 37.92], [1.83, 0.33, 37.41], [3.75, 5.83, 36.86], [3.75, 2.36, 36.68], [3.75, 15.92, 36.01], [1.83, 4.32, 35.6], [1.83, 2.1, 34.71], [3.76, 6.91, 34.28], [3.75, 4.21, 33.62], [3.75, 0.66, 33.35], [1.83, 6.1, 32.71], [1.83, 2.74, 32.35], [1.83, 0.53, 31.42], [3.76, 5.32, 31.07], [3.75, 2.61, 30.39], [1.83, 7.22, 30.14], [1.83, 4.53, 29.5], [1.82, 1.1, 29.11], [3.76, 7.02, 28.22], [3.75, 3.74, 27.81], [3.72, 0.99, 27.21], [1.84, 5.62, 26.94], [1.82, 2.87, 26.43], [1.78, 15.87, 25.82]], "relaxed_positions_A": [[1.92, 2.34, 7.48], [3.84, 1.2, 6.88], [3.84, 0.0, 8.93], [1.92, 4.08, 9.02], [1.92, 2.7, 10.94], [3.84, 1.34, 10.91], [0.0, 0.0, 12.84], [1.92, 4.08, 12.84], [1.92, 2.72, 14.76], [0.0, 1.36, 14.76], [0.0, 0.0, 16.69], [1.92, 4.08, 16.69], [1.92, 2.72, 18.61], [0.0, 1.36, 18.61], [3.83, 0.01, 20.53], [1.9, 4.09, 20.51], [1.88, 2.78, 22.46], [3.8, 1.43, 22.44], [3.72, 0.3, 24.47], [1.86, 4.08, 24.5], [1.92, 7.77, 7.48], [3.84, 6.64, 6.88], [3.84, 5.44, 8.93], [1.92, 9.51, 9.02], [1.92, 8.14, 10.94], [3.84, 6.77, 10.91], [0.0, 5.43, 12.84], [1.92, 9.51, 12.84], [1.92, 8.15, 14.76], [0.0, 6.79, 14.76], [0.0, 5.43, 16.69], [1.92, 9.51, 16.69], [1.92, 8.15, 18.61], [0.0, 6.79, 18.61], [3.82, 5.42, 20.51], [1.94, 9.46, 20.54], [1.9, 8.09, 22.48], [3.82, 6.72, 22.44], [3.78, 5.52, 24.46], [1.92, 9.45, 24.35], [1.92, 13.21, 7.48], [3.84, 12.07, 6.88], [3.84, 10.87, 8.93], [1.92, 14.95, 9.02], [1.92, 13.57, 10.94], [3.84, 12.2, 10.91], [0.0, 10.87, 12.84], [1.92, 14.94, 12.84], [1.92, 13.59, 14.76], [0.0, 12.23, 14.76], [0.0, 10.87, 16.69], [1.92, 14.94, 16.69], [1.92, 13.59, 18.61], [0.0, 12.23, 18.61], [0.03, 10.82, 20.49], [1.91, 14.97, 20.57], [1.95, 13.54, 22.46], [0.04, 12.22, 22.34], [0.0, 10.79, 24.15], [2.75, 14.37, 24.53], [3.76, 12.3, 37.98], [3.76, 8.52, 37.47], [1.84, 14.01, 36.93], [1.84, 10.55, 36.74], [1.84, 7.8, 36.07], [3.76, 12.5, 35.66], [3.76, 10.29, 34.77], [1.85, 15.09, 34.34], [1.84, 12.4, 33.68], [1.84, 8.85, 33.42], [3.76, 14.29, 32.77], [3.76, 10.92, 32.41], [3.76, 8.72, 31.48], [1.84, 13.51, 31.13], [1.84, 10.78, 30.44], [3.76, 15.41, 30.16], [3.75, 12.69, 29.54], [3.77, 9.31, 29.12], [1.84, 15.22, 28.2], [1.86, 11.88, 27.82], [1.85, 9.08, 27.11], [3.78, 13.8, 26.96], [3.78, 11.13, 26.52], [3.77, 7.51, 25.92], [1.84, 4.15, 37.98], [1.84, 0.37, 37.47], [3.76, 5.86, 36.93], [3.76, 2.4, 36.74], [3.76, 15.95, 36.07], [1.84, 4.35, 35.66], [1.84, 2.13, 34.77], [3.77, 6.94, 34.34], [3.76, 4.24, 33.68], [3.76, 0.7, 33.42], [1.84, 6.14, 32.77], [1.84, 2.77, 32.41], [1.84, 0.56, 31.48], [3.77, 5.35, 31.13], [3.76, 2.63, 30.44], [1.84, 7.24, 30.18], [1.84, 4.54, 29.54], [1.83, 1.13, 29.17], [3.77, 7.07, 28.25], [3.75, 3.74, 27.82], [3.73, 1.0, 27.25], [1.85, 5.64, 26.99], [1.83, 2.86, 26.43], [1.8, 15.92, 25.86]], "largest_force_eV_per_A": 0.015}, "run_times": ["structure search with the learned potential PET-MAD and D3 (108 atoms): 275 s on 16 vCPUs (AMD EPYC).", "r²SCAN+rVV10 potentials and edges of a bulk crystal in our DFT code (2 atoms): 3 s on 16 vCPUs (AMD EPYC).", "HSE06 band edges of a bulk crystal in our DFT code (2 atoms): 8 s on 16 vCPUs (Intel Xeon).", "r²SCAN+rVV10 relaxation of a slab in our DFT code, 3 runs (48 to 108 atoms): 36 to 192 s each on 16 vCPUs (AMD EPYC).", "r²SCAN+rVV10 single point of a slab in our DFT code, 3 runs (48 to 108 atoms): 41 to 105 s each on 16 vCPUs (AMD EPYC, Intel Xeon)."]}